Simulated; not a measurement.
{"title": "Diffusion of Re through Ta₄N₅, as an interstitial", "series": ["Guests in Ta₄N₅, between the sites", "Re in conducting nitrides, between the sites"], "method": "Plane-wave PAW DFT in our DFT code, in a neutral periodic cell of the ideal crystal, of fixed size, at 0 K, with no zero-point energy or spin–orbit coupling. The learned potentials PET-MAD-S 1.6 and PET-OMat-S 1.0 proposed starting structures, and give none of the values. r²SCAN relaxed them with quicker settings: a 2×2×2 k-mesh, a smearing of 0.2 eV, coarser grids, larger cores for a host's late metals, and plane waves that fade out around 390 eV. r²SCAN's energies are single points at those structures, on a 5×5×5 mesh (interpolated from a coarser one) with that cutoff at 510 eV and a search for lower electronic and magnetic states, and are extrapolated from a smearing of 0.1 eV to none. PBEsol, RPBE and optB86b-vdW gave single points on the coarse mesh, with spin only where r²SCAN has moments and with those structures stretched to each one's own lattice, and take r²SCAN's correction for the mesh. Tantalum has 13 valence electrons.", "search": "As the barrier was high, each potential first led a narrow search of its own. Since a low form had been set aside, a wider search let a displaced atom go about 6.2 Å from the guest, in place of 4.7. That one is kept. In it the potential found 36 forms and tried 144 paths between them. Over all the searches, r²SCAN made 63 relaxations, screened the saddles that could matter by single points, and made 32 climbing-image elastic bands, from bent starts. No saddle's vibrations were calculated. The search lets the guest push out a host atom that stays near, but adds no other defect to the ideal crystal. This is diffusion through the perfect lattice, while in a real film grain boundaries are often much faster.", "definitions": "The migration barrier is the highest saddle of the lowest path found on which the guest can travel without end, over the defect's lowest form. The highest saddle over the guest's own element is the solution energy plus the barrier. The guest comes from hexagonal close-packed Re. A relaxation volume is by how much the defect would swell the crystal at a fixed shape (which the bulk modulus also assumes), and directions are on the conventional cell's three axes.", "known_errors": "Interstitials' barriers in compounds haven't been checked against measurements. In tests, a final mesh 1.6 times as dense moved 9 barriers by 0.01 eV on average (0.4% of their size, and 0.03 eV at most), and 21 vacancies' formation energies by 0.03 eV on average (1.4% of their size, and 0.13 eV at most). Cells of twice the size moved 14 barriers by 0.09 eV on average (3.0% of their size, and 0.39 eV at most), and 12 vacancies' formation energies by 0.07 eV on average (2.3% of their size, and 0.29 eV at most). VASP in our DFT code's place moved 7 barriers by 0.01 eV on average (0.3% of their size, and 0.02 eV at most), and 4 vacancies' formation energies by 0.01 eV on average (0.3% of their size, and 0.02 eV at most). The search can miss a lower path or form. Of 53 routes that a test searched again, twice as hard and with other potentials, 4 ended with a saddle or a resting form over 0.1 eV lower, and 2 with one that much higher, by up to 23% of the barrier. ", "host": {"name": "Ta₄N₅", "structure": "rock salt with ordered vacancies on a fifth of the metal sites", "space_group": "I4/m (87)", "r²SCAN lattice constants, Å": [6.864, 6.864, 4.267], "r²SCAN bulk modulus, GPa": 311, "supercell": "135 sites, at least 12.6 Å from their images", "formation energy, eV per atom": {"r²SCAN": -1.26, "PBEsol": -1.26, "RPBE": -0.89, "optB86b-vdW": -1.26}, "r²SCAN mean Bader charges, e": {"Ta": 2.19, "N": -1.75}, "r²SCAN chemical potentials, in eV from the pure elements'": {"Ta-rich": {"Ta": 0.0, "N": -2.27}, "N-rich (where Ta vacancies cost nothing)": {"Ta": -1.96, "N": -0.7}}}, "values": {"migration barrier, eV": {"r²SCAN": 4.55, "PBEsol": 5.13, "RPBE": 4.45, "optB86b-vdW": 4.89}, "solution energy, eV": {"r²SCAN": 3.78, "PBEsol": 3.31, "RPBE": 3.89, "optB86b-vdW": 3.4}, "highest saddle over the guest's own element, eV": {"r²SCAN": 8.33, "PBEsol": 8.44, "RPBE": 8.35, "optB86b-vdW": 8.28}, "directions": "That barrier is for travel in all three dimensions.", "agreement": "r²SCAN, PBEsol, RPBE and optB86b-vdW put the migration barrier from 4.45 to 5.13 eV, a spread of 15% of r²SCAN's value."}, "rates": {"about": "Each is log₁₀ of a rate in s⁻¹, as ν exp(−E/kT) with that functional's energy. ν is 3.7 THz, the frequency in a sine-shaped well of the limiting hop's r²SCAN height, length and mass. That leaves out the entropy and the number of equivalent hops, which can add two or more decades, and an error of 0.1 eV is 0.75 decades at 400 °C.", "one interstitial's passages over the highest saddle": {"100 °C": {"r²SCAN": -48.9, "PBEsol": -56.8, "RPBE": -47.6, "optB86b-vdW": -53.5}, "400 °C": {"r²SCAN": -21.5, "PBEsol": -25.9, "RPBE": -20.8, "optB86b-vdW": -24.0}, "800 °C": {"r²SCAN": -8.8, "PBEsol": -11.5, "RPBE": -8.4, "optB86b-vdW": -10.4}}}, "the lowest form, in r²SCAN": {"form": "The guest lies off the sites, 2.03 Å from the nearest.", "guest's nearest atoms' distances, Å": {"N": [2.15, 2.16, 2.2, 2.22, 2.23, 2.24]}, "guest's Bader charge, e": 1.01, "guest's Bader volume, Å³": 12.8, "guest's moment, μB": 0.0, "relaxation volume, Å³": 6.1, "atoms around the guest (x y z from it, Å)": "N 1.97 -0.84 -0.12; N 0.37 2.13 -0.12; N -0.21 -0.12 2.18; N -0.19 -0.12 -2.21; N -0.78 -2.09 -0.11; N -2.18 0.52 -0.11; Ta 2.48 1.29 -0.14; Ta 0.55 1.84 2.05; Ta 1.74 -0.84 2.09; Ta 0.56 1.86 -2.28; Ta 1.78 -0.85 -2.34; Ta -2.13 0.66 2.09; Ta -0.95 -2.10 2.10; Ta -1.75 2.71 -0.12; Ta -2.16 0.66 -2.33; Ta 1.41 -2.94 -0.13; Ta -0.94 -2.10 -2.33; Ta -2.95 -1.65 -0.12; N 2.62 1.19 1.99"}, "the highest saddle, in r²SCAN": {"on a hop in which": "an atom of Ta moves 2.95 Å", "that atom's nearest atoms' distances, Å": {"N": [1.95, 1.97, 2.08, 2.12]}, "guest's nearest atoms' distances, Å": {"N": [2.08, 2.14, 2.15, 2.19, 2.23, 2.24], "Ta": [2.7]}, "guest's Bader charge, e": 1.11, "guest's Bader volume, Å³": 12.4, "guest's moment, μB": 0.0, "relaxation volume, Å³": 15.7, "atoms around the guest (x y z from it, Å)": "N -0.34 0.12 -2.05; N 1.95 -0.85 -0.23; N 0.40 2.09 -0.25; N -0.18 -0.14 2.17; N -0.76 -2.08 -0.20; N -2.18 0.48 -0.17; Ta 0.57 1.79 1.94; Ta 1.76 -0.88 1.93; Ta 2.47 1.21 -0.32; Ta -0.92 -2.09 1.91; Ta -2.13 0.64 2.00; Ta -1.73 2.68 -0.26; Ta 0.69 2.00 -2.45; Ta 1.40 -2.94 -0.33; Ta -2.96 -1.68 -0.21; N 2.62 1.17 1.85; Ta -2.32 0.76 -2.38; Ta -1.17 -2.38 -2.24"}, "path": {"about": "Energies here are r²SCAN's with the quicker settings, over form A, which is the lowest with the final ones. These hops can be repeated without end, and each round advances the guest by 4.27 Å along [0 0 1] on average.", "forms": {"A": {"energy, eV": 0.0, "form": "The guest lies off the sites, 2.03 Å from the nearest."}, "B": {"energy, eV": 0.93, "form": "The guest lies off the sites, 1.99 Å from the nearest. Empty or shared site: Ta (2.9 Å from the guest). An atom of Ta (4.5 Å from the guest) lies off the sites, 2.11 Å from an atom of N."}, "C": {"energy, eV": 0.21, "form": "The guest is on a site of Ta, 0.1 Å from its centre. An atom of Ta (2.7 Å from the guest) lies off the sites, 2.12 Å from an atom of N."}, "D": {"energy, eV": 1.33, "form": "The guest is on a site of Ta, 0.13 Å from its centre. Empty or shared site: Ta (3.0 Å from the guest). An atom of Ta (2.8 Å from the guest) lies off the sites, 2.01 Å from an atom of N. An atom of Ta (2.8 Å from the guest) lies off the sites, 2.01 Å from an atom of N."}}, "hops": [{"from": "A", "to": "B", "in which": "an atom of Ta moves 2.95 Å", "top, eV": 4.45}, {"from": "B", "to": "C", "in which": "the guest moves 2.86 Å", "top, eV": 3.98}, {"from": "C", "to": "D", "in which": "an atom of Ta moves 2.8 Å", "top, eV": 4.16}, {"from": "D", "to": "C", "in which": "an atom of Ta moves 2.8 Å", "top, eV": 4.16}, {"from": "C", "to": "B", "in which": "the guest moves 2.86 Å", "top, eV": 3.98}, {"from": "B", "to": "A", "in which": "an atom of Ta moves 2.95 Å", "top, eV": 4.45}]}, "run_times": ["r²SCAN relaxation of the perfect supercell, in our DFT code (135 atoms): 188 s on 16 vCPUs (AMD EPYC).", "r²SCAN single points at the full cutoff, on the fine mesh with a search for lower electronic states, and on the coarse mesh, in our DFT code (135 atoms): 647 s on 16 vCPUs (AMD EPYC).", "single points in PBEsol, RPBE, optB86b-vdW, in our DFT code (135 atoms): 196 s on 8 vCPUs (AMD EPYC).", "relaxations of a reference crystal or molecule in each functional, in our DFT code, 8 runs (1 to 9 atoms): 5 to 170 s each on 8 vCPUs (AMD EPYC).", "a search for forms and paths with the learned potential PET-MAD-S 1.6, which only proposes structures, 2 runs (136 atoms): 4,107 to 4,126 s each on 8 vCPUs (AMD EPYC, Intel Xeon).", "a stretch of the search for the lowest path, which is many r²SCAN relaxations and elastic bands, in our DFT code, 3 runs (136 atoms): 685 to 1,309 s each on one H100.", "a search for forms and paths with the learned potential PET-OMat-S 1.0, which only proposes structures (136 atoms): 5,102 s on 8 vCPUs (Intel Xeon).", "r²SCAN single points at the full cutoff, on the fine mesh with a search for lower electronic states, and on the coarse mesh, in our DFT code, 6 runs (136 atoms): 30 to 58 s each on one H100.", "single points in PBEsol, RPBE, optB86b-vdW, in our DFT code (136 atoms): 70 s on one H100."]}